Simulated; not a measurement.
{"series": "Adsorption of the compounds MCp2 on hydroxylated bixbyite Y₂O₃(111), with 3.1 bridging OH per nm²", "what_changes": "the central atom M", "about": "These values are gathered from the members' own records, and the series may have further members that aren't given here. A pair of members is compared in the methods that have both. The methods disagree on it if two put it in opposite orders, each by more than any stated margin, and it's otherwise too close to tell if one is within that margin. Signs are counted likewise. A percentage is null where the mean size is within the margin. Agreement between methods doesn't show that they're right.", "quantities": [{"quantity": "adsorption energy, in eV", "methods_and_checks": ["Plane-wave PAW DFT, with one adsorbate in a periodic slab's cell. A learned potential proposed the poses, r²SCAN+rVV10 relaxed the best, and the other functionals took its lowest structure, which they relaxed again on metals and left as it was elsewhere, so another form may be lower in them. Each value is for the lowest structure found in which the adsorbate stays whole, counted from the clean slab and the free adsorbate, and is negative for binding. A member that reacted in every start, or in effect in its lowest structure, is missing. Reactions weren't searched for and no barrier was calculated, so a member with no remark on a lower product may be only metastable too. Members can also differ in their cell, as each one's coverage shows, and unlike surfaces in their slab's thickness and in how fully they're ended."], "members": [{"member": "MgCp2", "note": "0.5 per nm²; Mg bonded to the surface's O at 1.91 Å, with 3 Mg–C bonds much stretched; its class is unchecked against measurements; its own record has a doubt", "r²SCAN+rVV10": -1.84, "rev-vdW-DF2": -1.57, "RPBE-D3": -1.72, "HSE06-D3": -2.1, "ωB97M-V": -1.92}, {"member": "CoCp2", "note": "0.5 per nm²; C bonded to the surface's Y at 2.98 Å; its class is unchecked against measurements", "r²SCAN+rVV10": -0.96, "rev-vdW-DF2": -0.76, "RPBE-D3": -0.83, "HSE06-D3": -1.13, "ωB97M-V": -0.99}, {"member": "RuCp2", "note": "0.5 per nm²; H partly bonded to the surface's Y at 2.65 Å; its class is unchecked against measurements", "r²SCAN+rVV10": -0.94, "rev-vdW-DF2": -0.74, "RPBE-D3": -0.89, "HSE06-D3": -1.14, "ωB97M-V": -0.99}], "agreement": {"margin": 0.05, "all methods": {"on_each_member's_sign": {"agree": 3, "disagree": 0}, "on_each_pair's_order": {"agree": 2, "disagree": 0, "too_close_to_tell": 1}}, "rev-vdW-DF2 against r²SCAN+rVV10": {"on_each_member's_sign": {"agree": 3, "disagree": 0}, "on_each_pair's_order": {"agree": 2, "disagree": 0, "too_close_to_tell": 1}, "mean_difference": 0.223, "mean_absolute_difference_as_percent_of_the_mean_size": 17.9, "mean_absolute_difference_in_changes_between_members_as_percent_of_their_mean_size": 7.8}, "RPBE-D3 against r²SCAN+rVV10": {"on_each_member's_sign": {"agree": 3, "disagree": 0}, "on_each_pair's_order": {"agree": 2, "disagree": 0, "too_close_to_tell": 1}, "mean_difference": 0.1, "mean_absolute_difference_as_percent_of_the_mean_size": 8.0, "mean_absolute_difference_in_changes_between_members_as_percent_of_their_mean_size": 8.9}, "HSE06-D3 against r²SCAN+rVV10": {"on_each_member's_sign": {"agree": 3, "disagree": 0}, "on_each_pair's_order": {"agree": 2, "disagree": 0, "too_close_to_tell": 1}, "mean_difference": -0.21, "mean_absolute_difference_as_percent_of_the_mean_size": 16.8, "mean_absolute_difference_in_changes_between_members_as_percent_of_their_mean_size": 10.0}, "ωB97M-V against r²SCAN+rVV10": {"on_each_member's_sign": {"agree": 3, "disagree": 0}, "on_each_pair's_order": {"agree": 2, "disagree": 0, "too_close_to_tell": 1}, "mean_difference": -0.0533, "mean_absolute_difference_as_percent_of_the_mean_size": 4.3, "mean_absolute_difference_in_changes_between_members_as_percent_of_their_mean_size": 5.6}}}]}